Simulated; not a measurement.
{"series": "Ideal strengths of hcp Ti", "what_changes": "the load", "about": "These values are gathered from the members' own records, and the series may have further members that aren't given here. A pair of members is compared in the methods that have both. The methods disagree on it if two put it in opposite orders, each by more than any stated margin, and it's otherwise too close to tell if one is within that margin. Signs are counted likewise. A percentage is null where the mean size is within the margin. Agreement between methods doesn't show that they're right.", "quantities": [{"quantity": "the peak stress, in GPa", "methods_and_checks": [{"for": ["tension along [0 0 0 1]", "tension along [1 0 -1 0]", "tension along [2 -1 -1 0]"], "about": "The ideal strength is the first peak of the true stress against the engineering strain, along a path that keeps the cell's periodicity and the symmetry that the load leaves. It is an upper bound for a crystal with no defects, and real ones usually fail far below it. Each functional followed its own path in VASP 6.6.1 (a patched build). On the cases calculated so far, the main method missed its check against published measurements, most of them taken from abstracts or at second hand: the limit in tension should be at least the strength of the best whiskers, nanowires and sheets, and was 2.4 times that at the median of 31 axes. But it was over 10% below in 5, mostly fcc metals along [1 1 0], whose measurements are themselves doubtful. Over all, the order was right in 84% of the pairs whose measurements differ by over 30%."}, {"for": ["shear on (0 0 0 1) along [1 -1 0 0]", "shear on (0 0 0 1) along [2 -1 -1 0]", "shear on (1 0 -1 0) along [-1 2 -1 0]"], "about": "The ideal strength is the first peak of the true stress against the engineering strain, along a path that keeps the cell's periodicity and the symmetry that the load leaves. It is an upper bound for a crystal with no defects, and real ones usually fail far below it. Each functional followed its own path in VASP 6.6.1 (a patched build). On the cases calculated so far, the main method missed its check against published measurements, most of them taken from abstracts or at second hand: a crystal's lowest limit in shear differed from the stress at an indenter's first pop-in by 38% (1.9 GPa) at the median of 22 crystals, and was the higher in 12, and the order was right in 83% of the pairs whose measurements differ by over 30%."}], "members": [{"member": "tension along [0 0 0 1]", "note": "In r²SCAN this structure is unstable, or nearly so, even with no load: its lowest phonon is 0.85i THz at q = (0.667, -0.333, 0.5), and its stiffness's least eigenvalue 52 GPa. So the values are those of a crystal that may distort only as far as its cell and symmetry allow. The peak is far out, so a distortion that the path forbids may well set in much earlier. Ti's strength depends on the smearing. In a test of one shear in PBEsol, raising that from 0.2 to 0.35 eV lowered the peak by 8%. Real hcp Ti is stable, but its calculated phonon at H is slightly imaginary. ", "r2SCAN": 25.5, "PBEsol": 25.8, "RPBE": 22.3}, {"member": "tension along [1 0 -1 0]", "note": "In r²SCAN this structure is unstable, or nearly so, even with no load: its lowest phonon is 0.85i THz at q = (0.667, -0.333, 0.5), and its stiffness's least eigenvalue 52 GPa. So the values are those of a crystal that may distort only as far as its cell and symmetry allow. At the highest stress, r²SCAN has a state with moments of up to 0.14 μB that is 0.9 meV an atom lower. On the same structure its stress is about 11.7 GPa, against 12.4 without spin. Ti's strength depends on the smearing. In a test of one shear in PBEsol, raising that from 0.2 to 0.35 eV lowered the peak by 8%. Real hcp Ti is stable, but its calculated phonon at H is slightly imaginary. ", "r2SCAN": 12.4, "PBEsol": 11.9, "RPBE": 11.2}, {"member": "tension along [2 -1 -1 0]", "note": "In r²SCAN this structure is unstable, or nearly so, even with no load: its lowest phonon is 0.85i THz at q = (0.667, -0.333, 0.5), and its stiffness's least eigenvalue 52 GPa. So the values are those of a crystal that may distort only as far as its cell and symmetry allow. Ti's strength depends on the smearing. In a test of one shear in PBEsol, raising that from 0.2 to 0.35 eV lowered the peak by 8%. Real hcp Ti is stable, but its calculated phonon at H is slightly imaginary. ", "r2SCAN": 5.09, "PBEsol": 3.51, "RPBE": 3.99}, {"member": "shear on (0 0 0 1) along [1 -1 0 0]", "note": "In r²SCAN this structure is unstable, or nearly so, even with no load: its lowest phonon is 0.85i THz at q = (0.667, -0.333, 0.5), and its stiffness's least eigenvalue 52 GPa. So the values are those of a crystal that may distort only as far as its cell and symmetry allow. Ti's strength depends on the smearing. In a test of one shear in PBEsol, raising that from 0.2 to 0.35 eV lowered the peak by 8%. Real hcp Ti is stable, but its calculated phonon at H is slightly imaginary. ", "r2SCAN": 6.43, "PBEsol": 5.23, "RPBE": 5.45}, {"member": "shear on (0 0 0 1) along [2 -1 -1 0]", "note": "In r²SCAN this structure is unstable, or nearly so, even with no load: its lowest phonon is 0.85i THz at q = (0.667, -0.333, 0.5), and its stiffness's least eigenvalue 52 GPa. So the values are those of a crystal that may distort only as far as its cell and symmetry allow. Ti's strength depends on the smearing. In a test of one shear in PBEsol, raising that from 0.2 to 0.35 eV lowered the peak by 8%. Real hcp Ti is stable, but its calculated phonon at H is slightly imaginary. ", "r2SCAN": 6.21, "PBEsol": 5.11, "RPBE": 5.4}, {"member": "shear on (1 0 -1 0) along [-1 2 -1 0]", "note": "In r²SCAN this structure is unstable, or nearly so, even with no load: its lowest phonon is 0.85i THz at q = (0.667, -0.333, 0.5), and its stiffness's least eigenvalue 52 GPa. So the values are those of a crystal that may distort only as far as its cell and symmetry allow. Ti's strength depends on the smearing. In a test of one shear in PBEsol, raising that from 0.2 to 0.35 eV lowered the peak by 8%. Real hcp Ti is stable, but its calculated phonon at H is slightly imaginary. ", "r2SCAN": 4.09, "PBEsol": 2.86, "RPBE": 3.17}], "agreement": {"margin": 0.2, "all methods": {"on_each_member's_sign": {"agree": 6, "disagree": 0}, "on_each_pair's_order": {"agree": 14, "disagree": 0, "too_close_to_tell": 1}}, "PBEsol against r2SCAN": {"on_each_member's_sign": {"agree": 6, "disagree": 0}, "on_each_pair's_order": {"agree": 14, "disagree": 0, "too_close_to_tell": 1}, "mean_difference": -0.885, "mean_absolute_difference_as_percent_of_the_mean_size": 9.9, "mean_absolute_difference_in_changes_between_members_as_percent_of_their_mean_size": 9.0}, "RPBE against r2SCAN": {"on_each_member's_sign": {"agree": 6, "disagree": 0}, "on_each_pair's_order": {"agree": 14, "disagree": 0, "too_close_to_tell": 1}, "mean_difference": -1.37, "mean_absolute_difference_as_percent_of_the_mean_size": 13.7, "mean_absolute_difference_in_changes_between_members_as_percent_of_their_mean_size": 10.0}}}, {"quantity": "the strain at the peak, in per cent", "methods_and_checks": [{"for": ["tension along [0 0 0 1]", "tension along [1 0 -1 0]", "tension along [2 -1 -1 0]"], "about": "The ideal strength is the first peak of the true stress against the engineering strain, along a path that keeps the cell's periodicity and the symmetry that the load leaves. It is an upper bound for a crystal with no defects, and real ones usually fail far below it. Each functional followed its own path in VASP 6.6.1 (a patched build). On the cases calculated so far, the main method missed its check against published measurements, most of them taken from abstracts or at second hand: the limit in tension should be at least the strength of the best whiskers, nanowires and sheets, and was 2.4 times that at the median of 31 axes. But it was over 10% below in 5, mostly fcc metals along [1 1 0], whose measurements are themselves doubtful. Over all, the order was right in 84% of the pairs whose measurements differ by over 30%."}, {"for": ["shear on (0 0 0 1) along [1 -1 0 0]", "shear on (0 0 0 1) along [2 -1 -1 0]", "shear on (1 0 -1 0) along [-1 2 -1 0]"], "about": "The ideal strength is the first peak of the true stress against the engineering strain, along a path that keeps the cell's periodicity and the symmetry that the load leaves. It is an upper bound for a crystal with no defects, and real ones usually fail far below it. Each functional followed its own path in VASP 6.6.1 (a patched build). On the cases calculated so far, the main method missed its check against published measurements, most of them taken from abstracts or at second hand: a crystal's lowest limit in shear differed from the stress at an indenter's first pop-in by 38% (1.9 GPa) at the median of 22 crystals, and was the higher in 12, and the order was right in 83% of the pairs whose measurements differ by over 30%."}], "members": [{"member": "tension along [0 0 0 1]", "note": "In r²SCAN this structure is unstable, or nearly so, even with no load: its lowest phonon is 0.85i THz at q = (0.667, -0.333, 0.5), and its stiffness's least eigenvalue 52 GPa. So the values are those of a crystal that may distort only as far as its cell and symmetry allow. The peak is far out, so a distortion that the path forbids may well set in much earlier. Ti's strength depends on the smearing. In a test of one shear in PBEsol, raising that from 0.2 to 0.35 eV lowered the peak by 8%. Real hcp Ti is stable, but its calculated phonon at H is slightly imaginary. ", "r2SCAN": 42.5, "PBEsol": 45.0, "RPBE": 42.5}, {"member": "tension along [1 0 -1 0]", "note": "In r²SCAN this structure is unstable, or nearly so, even with no load: its lowest phonon is 0.85i THz at q = (0.667, -0.333, 0.5), and its stiffness's least eigenvalue 52 GPa. So the values are those of a crystal that may distort only as far as its cell and symmetry allow. At the highest stress, r²SCAN has a state with moments of up to 0.14 μB that is 0.9 meV an atom lower. On the same structure its stress is about 11.7 GPa, against 12.4 without spin. Ti's strength depends on the smearing. In a test of one shear in PBEsol, raising that from 0.2 to 0.35 eV lowered the peak by 8%. Real hcp Ti is stable, but its calculated phonon at H is slightly imaginary. ", "r2SCAN": 20.0, "PBEsol": 20.0, "RPBE": 20.0}, {"member": "tension along [2 -1 -1 0]", "note": "In r²SCAN this structure is unstable, or nearly so, even with no load: its lowest phonon is 0.85i THz at q = (0.667, -0.333, 0.5), and its stiffness's least eigenvalue 52 GPa. So the values are those of a crystal that may distort only as far as its cell and symmetry allow. Ti's strength depends on the smearing. In a test of one shear in PBEsol, raising that from 0.2 to 0.35 eV lowered the peak by 8%. Real hcp Ti is stable, but its calculated phonon at H is slightly imaginary. ", "r2SCAN": 6.2, "PBEsol": 6.2, "RPBE": 6.2}, {"member": "shear on (0 0 0 1) along [1 -1 0 0]", "note": "In r²SCAN this structure is unstable, or nearly so, even with no load: its lowest phonon is 0.85i THz at q = (0.667, -0.333, 0.5), and its stiffness's least eigenvalue 52 GPa. So the values are those of a crystal that may distort only as far as its cell and symmetry allow. Ti's strength depends on the smearing. In a test of one shear in PBEsol, raising that from 0.2 to 0.35 eV lowered the peak by 8%. Real hcp Ti is stable, but its calculated phonon at H is slightly imaginary. ", "r2SCAN": 19.2, "PBEsol": 17.5, "RPBE": 17.5}, {"member": "shear on (0 0 0 1) along [2 -1 -1 0]", "note": "In r²SCAN this structure is unstable, or nearly so, even with no load: its lowest phonon is 0.85i THz at q = (0.667, -0.333, 0.5), and its stiffness's least eigenvalue 52 GPa. So the values are those of a crystal that may distort only as far as its cell and symmetry allow. Ti's strength depends on the smearing. In a test of one shear in PBEsol, raising that from 0.2 to 0.35 eV lowered the peak by 8%. Real hcp Ti is stable, but its calculated phonon at H is slightly imaginary. ", "r2SCAN": 17.5, "PBEsol": 17.5, "RPBE": 17.5}, {"member": "shear on (1 0 -1 0) along [-1 2 -1 0]", "note": "In r²SCAN this structure is unstable, or nearly so, even with no load: its lowest phonon is 0.85i THz at q = (0.667, -0.333, 0.5), and its stiffness's least eigenvalue 52 GPa. So the values are those of a crystal that may distort only as far as its cell and symmetry allow. Ti's strength depends on the smearing. In a test of one shear in PBEsol, raising that from 0.2 to 0.35 eV lowered the peak by 8%. Real hcp Ti is stable, but its calculated phonon at H is slightly imaginary. ", "r2SCAN": 10.5, "PBEsol": 8.8, "RPBE": 10.5}], "agreement": {"margin": 2.0, "all methods": {"on_each_member's_sign": {"agree": 6, "disagree": 0}, "on_each_pair's_order": {"agree": 13, "disagree": 0, "too_close_to_tell": 2}}, "PBEsol against r2SCAN": {"on_each_member's_sign": {"agree": 6, "disagree": 0}, "on_each_pair's_order": {"agree": 13, "disagree": 0, "too_close_to_tell": 2}, "mean_difference": -0.15, "mean_absolute_difference_as_percent_of_the_mean_size": 5.1, "mean_absolute_difference_in_changes_between_members_as_percent_of_their_mean_size": 12.3}, "RPBE against r2SCAN": {"on_each_member's_sign": {"agree": 6, "disagree": 0}, "on_each_pair's_order": {"agree": 13, "disagree": 0, "too_close_to_tell": 2}, "mean_difference": -0.283, "mean_absolute_difference_as_percent_of_the_mean_size": 1.5, "mean_absolute_difference_in_changes_between_members_as_percent_of_their_mean_size": 4.0}}}]}